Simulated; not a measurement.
{"formula": "GaSnO(BO3)", "space_group": "Pnma", "property": "lattice thermal conductivity", "of": {"temperature_K": 300}, "method": {"name": "the phonons' Boltzmann equation with three-phonon, four-phonon and isotope scattering, and wave-like tunnelling between branches, on forces from r²SCAN", "program": "The DFT code, phono3py 4.13 and FourPhonon 1.3, with our own scripts for the force constants", "known_error": "In our test of r²SCAN near 300 K on 44 crystals that are bonded in three dimensions, it lay typically 13% above single crystals' measured values and 50% above polycrystals', and one in ten was off by a factor of 2."}, "notes": ["The crystal is taken as perfectly ordered, and any mixing of its elements on one kind of site, as in a solid solution, would usually lower the conductivity, and greatly if their masses differ widely.", "The conductivity is a mean over directions, for the perfect lattice as it is at 0 K, whether or not that survives to this temperature.", "The force constants were fitted to the forces in 50 randomly displaced supercells, with Born charges found by perturbation theory with r²SCAN.", "The strongest bonds set the cubic forces' share, which says little of a loosely held atom.", "The carriers' medians are weighted by the heat that each mode carries, and that of the free path needn't be the product of the other two. These medians follow whichever modes still carry the heat, so more scattering can raise them.", "Branches are counted from the lowest at each wavevector.", "The phonons' mesh has 175 wavevectors, and a listed mode's share of the heat is that of all its equivalent wavevectors together. The modes nearest Γ also stand for the longer waves that the mesh misses, so their shares, and those of the lowest frequencies, depend on the mesh.", "Tunnelling between branches is in the conductivity, and is left out of the shares of the heat and of the medians.", "Wavevectors q are in the reciprocal axes of the conventional cell.", "The values leave out spin–orbit coupling.", "The remaining notes are on the crystal's structure and ground state.", "The gap in r²SCAN is typically 20 to 30% too narrow, by our tests."], "structure": {"cell": {"a": 7.317, "b": 5.842, "c": 7.918}, "sites": [["Ga", "4a", 0, 0, 0], ["Sn", "4c", 0.0953, 0.25, 0.3589], ["B", "4c", 0.278, 0.25, 0.7699], ["O", "4c", 0.1655, 0.25, 0.908], ["O", "4c", 0.4018, 0.25, 0.3738], ["O", "8d", 0.1637, 0.5456, 0.2001]], "relaxed_in": "r²SCAN", "starting_structure": "a guess, made by putting other elements into another crystal's structure, and relaxing or resizing it with learned potentials"}, "values": {"conductivity_W_per_m_K": 5.4, "conductivity_by_axis_W_per_m_K": {"a": 4.3, "b": 7.8, "c": 4.2}, "isotopically_pure_conductivity_W_per_m_K": 5.6, "conductivity_in_100_nm_grains_W_per_m_K": 3.3, "conductivity_by_axis_within_one_100_nm_grain_W_per_m_K": {"a": 2.7, "b": 4.7, "c": 2.5}, "frequency_below_which_heat_is_carried_in_100_nm_grains_cm-1": {"50%": 66, "90%": 246}, "percent_of_heat_by_the_lowest_three_branches_in_100_nm_grains": 68, "lattice_thermal_diffusivity_mm2_per_s": 2.3, "isochoric_heat_capacity_MJ_per_m3_K": 2.33, "heat_carriers": {"median_free_path_nm": 56, "median_speed_km_per_s": 3.0, "median_lifetime_ps": 19, "percent_of_heat_capacity_that_carries_half_the_heat": 0.52}, "frequency_below_which_heat_is_carried_cm-1": {"50%": 53, "90%": 147}, "percent_of_heat_by_frequency_cm-1": {"0 to 50": 41, "50 to 100": 44, "100 to 150": 6, "150 to 200": 2, "200 to 250": 2, "250 to 300": 3, "over 300": 3}, "percent_of_heat_by_branch": {"1": 34, "2": 21, "3": 25, "4": 2, "5": 2, "6": 1, "7 to 84": 16}, "modes_that_carry_the_most_heat": [{"branch": 3, "at": "q = (0, 1/7, 0)", "equivalent_wavevectors": 2, "frequency_cm-1": 54, "speed_km_per_s": 5.8, "lifetime_ps": 41, "percent_of_heat": 6.3}, {"branch": 1, "at": "q = (1/5, 1/7, 1/5)", "equivalent_wavevectors": 8, "frequency_cm-1": 39, "speed_km_per_s": 3.0, "lifetime_ps": 32, "percent_of_heat": 4.4}, {"branch": 3, "at": "q = (0, 0, 1/5)", "equivalent_wavevectors": 2, "frequency_cm-1": 40, "speed_km_per_s": 4.5, "lifetime_ps": 38, "percent_of_heat": 3.7}, {"branch": 3, "at": "q = (0, 1/7, 1/5)", "equivalent_wavevectors": 4, "frequency_cm-1": 68, "speed_km_per_s": 4.7, "lifetime_ps": 20, "percent_of_heat": 3.6}, {"branch": 1, "at": "q = (0, 1/7, 1/5)", "equivalent_wavevectors": 4, "frequency_cm-1": 35, "speed_km_per_s": 2.9, "lifetime_ps": 50, "percent_of_heat": 3.6}, {"branch": 3, "at": "q = (1/5, 1/7, 0)", "equivalent_wavevectors": 4, "frequency_cm-1": 66, "speed_km_per_s": 4.5, "lifetime_ps": 21, "percent_of_heat": 3.6}, {"branch": 1, "at": "q = (1/5, 0, 0)", "equivalent_wavevectors": 2, "frequency_cm-1": 32, "speed_km_per_s": 3.4, "lifetime_ps": 58, "percent_of_heat": 3.6}, {"branch": 1, "at": "q = (0, 1/7, 0)", "equivalent_wavevectors": 2, "frequency_cm-1": 29, "speed_km_per_s": 3.3, "lifetime_ps": 58, "percent_of_heat": 3.0}], "heat_capacity_weighted_anharmonic_linewidth_percent_of_frequency": 1.9, "cubic_forces_at_classical_thermal_displacements_percent_of_harmonic": 13, "four_phonon_percent_of_heat_carrying_phonons_scattering": 5, "tunnelling_percent_of_conductivity": 5}, "ground_state": {"method": "r²SCAN", "program": "dft", "energy_above_hull_meV_per_atom": 0, "magnetic_order": "none"}, "notes_on_the_results": {"notes": ["The conductivity would be 5% higher without four-phonon scattering, and unchanged in the relaxation-time approximation.", "Our own correction for the longest sound waves, which phono3py's mesh samples poorly, gives 20% of the conductivity.", "The grains' walls are taken to scatter every phonon. The conductivity in grains includes 0.29 W/(m K) of tunnelling, which was calculated again with the walls' scattering added to the modes' widths. The values by axis within one grain include tunnelling.", "Tunnelling isn't calculated again for the mean values without four-phonon scattering and with one isotope of each element, but is held at 0.29 W/(m K).", "By the fitted force constants, the lowest optical mode at Γ is 84 cm⁻¹, moving the atoms mostly along a, with 93% of its kinetic energy on Sn; and the lowest mode of the waves that double the cell, at q = (1/2, 0, 1/2), is 50 cm⁻¹, with 43% of its kinetic energy on Sn, 34% on Ga and 21% on O. A mode can be low because its atoms are heavy, so these shares needn't show which atom is held most loosely.", "A separate calculation of its harmonic spectrum, by frozen waves, found no imaginary mode at its own wavevectors."]}, "run_times": {"this_property": ["Drawing of randomly displaced supercells: 3 s on 4 vCPUs (Intel Xeon).", "r²SCAN single point, 54 runs: from 8 s (140 atoms, 2 k-points) to 50 s (140 atoms, 2×2×2 k-mesh) on 16 vCPUs, summing to 17 min.", "r²SCAN DFPT permittivity and Born charges with their ground state (28 atoms, 36 k-points, further k-points of its own for the field's response): 17 s on 16 vCPUs (AMD EPYC).", "phono3py and FourPhonon, phonon Boltzmann transport with three-phonon scattering and randomly sampled four-phonon processes, after a fit of force constants to given forces (28 atoms, 175 three-phonon q-points): 5.8 min on 16 vCPUs (AMD EPYC).", "Together these used 6.1 vCPU-hours."]}}